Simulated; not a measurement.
{"formula": "LiAc4CuO8", "space_group": "Cmmm", "property": "magnetic ground state among collinear orders", "method": {"name": "r²SCAN", "program": "dft", "known_error": "On insulators without a U in our tests, it told rightly whether a magnet has a net moment or is an antiferromagnet in 124 of 135, missed measured ordered moments by 0.4 μB on average, and gave an order to 9 of 22 that really have none."}, "notes": ["The values leave out spin–orbit coupling.", "In our tests on oxides and fluorides of Cu or Ag that is beyond divalent, the gap in r²SCAN was typically 45 to 65% narrower than HSE06's, which may itself be too wide."], "structure": {"cell": {"a": 5.838, "b": 13.05, "c": 5.84}, "sites": [["Li", "2a", 0, 0, 0], ["Cu", "2c", 0.5, 0, 0.5], ["Ac", "4i", 0, 0.3536, 0], ["Ac", "4j", 0, 0.1473, 0.5], ["O", "8m", 0.25, 0.25, 0.2485], ["O", "8o", 0.2707, 0, 0.2711]], "relaxed_in": "r²SCAN", "starting_structure": "a guess, made by putting other elements into another crystal's structure, and relaxing or resizing it with learned potentials"}, "values": {"magnetic_order": "none", "kind_of_order_is_decided_in_this_method": true, "net_moment_μB_per_formula_unit": 0.0}, "ground_state": {"method": "r²SCAN", "program": "dft", "energy_above_hull_meV_per_atom": 14}, "notes_on_the_results": {"notes": ["No moments survive from a start with parallel spins."]}}